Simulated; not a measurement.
{"material": "R-3m Ge₄As₂Te₇(0001) on Fm-3m ZrO₂(111)", "family": "junctions of semiconductors and insulators", "design": {"substrate": "ZrO2 Fm-3m", "film": "Ge4As2Te7", "fit": 1}, "method": "One abrupt interface between two stoichiometric slabs in vacuum, at 0 K, with the film strained to the substrate. Indices are on the axes of each space group's standard setting. Each crystal was relaxed beforehand in r²SCAN+rVV10 in VASP. The learned potential PET-MAD ranked its faces and endings, and with D3 chose the arrangement, and but for magnetic metals and some other magnets set the film's thinning and inner displacements and each slab's far face, which DFT holds as they are. r²SCAN+rVV10 in our DFT code (PAW, 480 eV, dipole correction) relaxed up to 6 Å on each side of the interface, and the same atoms of each slab alone, for up to three pairs of endings. The values are those of the pair with the highest work of separation less the cost of its two cuts, which is the potential's less what the bare slabs gain in DFT. Band edges are those of the unstrained bulk crystals in HSE06, plus any spin–orbit shift, lined up by the atoms' potentials in each slab's middle, and followed to the interface along any field there. The spin–orbit shifts of Ge₄As₂Te₇ are HSE06's own, on that build. They're how far the whole zone's edges move, against the mean potential, when the coupling is turned on. The spin–orbit shifts of ZrO₂ are from r²SCAN in VASP. A bare slab's levels follow its field only until a band edge reaches the Fermi level, but the dipole follows it all the way, as the joined cell's levels do.", "check_against_measurements": {"summary": "The valence offsets were compared with published measurements on 103 pairs, whatever face was measured, and the conduction offsets on 40, many of them derived from measured gaps. They were 0.91 and 0.93 eV off (root mean square). Half of the valence offsets were within 0.38 eV, but 19 missed by over 1 eV, and the worst by 3.9 eV. Sorted afterwards, those with a face that is said to be made neutral by a partly filled plane, or with a warning of a field, did no better than predicting no change, and those with a gap of over 6 eV were about 1.2 eV off. The work and the dipole are unchecked. About a fifth of the library was added after this comparison: most of its magnets, ordered alloys and semimetals, every crystal of over 24 atoms, and those with Pr, Nd or a noble gas.", "properties": {"valence offset": {"bar": "missed, with a mean error in a change of 0.92 eV, against a bar of 0.35 and 1.76 for predicting no change", "least_change_taken_as_resolved": "0.95 eV"}, "conduction offset": {"bar": "missed, with a mean error in a change of 0.70 eV, against a bar of 0.35 and 1.42 for predicting no change", "least_change_taken_as_resolved": "0.95 eV"}}}, "known_limit": "Our DFT code often warns that a k-mesh, which is shifted off Γ, lacks the crystal's symmetry. For 107 bulk crystals with that warning, the HSE06 gaps were within 0.1 eV of VASP's. Its effect on the slabs is untested.", "warnings": ["Nothing tests how far the two crystals would react in time, or whether this interface could be grown. Other faces, endings or oxygen contents can give very different values."], "caution": "Some of these results are doubtful; see the notes after them.", "substrate": {"formula": "ZrO2", "space_group": "Fm-3m", "lattice_lengths_A": [5.081, 5.081, 5.081], "face": "(111)", "cells_in_the_ending": 1, "outer_planes_before_relaxing": "O, Zr at 0.7 Å, O at 1.5 Å, O at 2.9 Å", "on_the_relaxed_bare_face": "each element's outermost atom lies at a depth of 0.0 Å for O and 0.8 Å for Zr", "hse06_gap_eV": 5.0, "r2scan_rvv10_gap_without_spin_orbit_coupling_eV": 3.89, "spin_orbit_coupling_included": true, "bare_ionisation_energy_eV": 7.88, "bare_electron_affinity_eV": 2.88}, "film": {"formula": "Ge4As2Te7", "space_group": "R-3m", "lattice_lengths_A": [4.142, 4.142, 70.963], "face": "(0001)", "cells_in_the_ending": 1, "outer_planes_before_relaxing": "Te, As at 1.5 Å", "on_the_relaxed_bare_face": "each element's outermost atom lies at a depth of 0.0 Å for Te, 1.5 Å for As and 5.1 Å for Ge", "note": "The lattice lengths are the unstrained crystal's, and the bare levels the strained film's.", "hse06_gap_eV": 0.12, "r2scan_rvv10_gap_without_spin_orbit_coupling_eV": 0.11, "spin_orbit_coupling_included": true, "bare_ionisation_energy_eV": 4.59, "bare_electron_affinity_eV": 4.46}, "fit": "3 cells of Ge₄As₂Te₇(0001) on 4 of ZrO₂(111), with [1-100] along [10-1], in 44.7 Å² and 123 atoms; the film is strained by +0.1% and +0.1% in the plane and +0.2% along its normal", "values": {"valence_offset_eV": 3.23, "conduction_offset_eV": -1.64, "work_of_separation_J_per_m2": 0.32, "shortest_distance_across_A": 3.23, "interface_dipole_eV": -0.16, "alignment": "straddling (type I), with the lower conduction edge in Ge₄As₂Te₇ and the higher valence edge in Ge₄As₂Te₇"}, "standard_errors": {}, "definitions": {"valence_offset_eV": "The film's valence edge less the substrate's.", "conduction_offset_eV": "The film's conduction edge less the substrate's.", "work_of_separation_J_per_m2": "The energy to part the interface into two relaxed slabs, with the film still strained.", "shortest_distance_across_A": "The shortest distance between an atom of the substrate and one of the film.", "interface_dipole_eV": "How far joining raises the film's levels against the substrate's, from where a common vacuum level puts them."}, "search": ["the learned potential PET-MAD, with D3's dispersion, relaxed 32 placings, and has a work of separation of 0.36 J/m² for this one", "ZrO₂ ends, before relaxing and in one cell of its face, in O, Zr at 0.7 Å, O at 1.5 Å, O at 2.9 Å", "Ge₄As₂Te₇ ends, before relaxing and in one cell of its face, in Te, As at 1.5 Å"], "other_endings": [], "bonding": "shortest distance across 3.23 Å (Te–O, the film's atom first); contacts within 1.17 times their covalent radii and 0.7 Å of both atoms' shortest: none", "structure": {"cell_A": [[7.185, 0.0, 0.0], [-3.593, 6.223, 0.0], [0.0, 0.0, 56.0]], "symbols": "O Zr O O Zr O O Zr O O Zr O O Zr O O Zr O O Zr O O Zr O O Zr O O Zr O O Zr O O Zr O O Zr O O Zr O O Zr O O Zr O O Zr O O Zr O O Zr O O Zr O O Zr O O Zr O O Zr O O Zr O O Zr O O Zr O O Zr O O Zr O Te As Te Ge Te Ge Te Ge Te Ge Te As Te Te As Te Ge Te Ge Te Ge Te Ge Te As Te Te As Te Ge Te Ge Te Ge Te Ge Te As Te", "substrate_atoms": 84, "positions_from_the_learned_potential_A": [[0.0, 2.07, 6.64], [3.59, 6.21, 7.44], [1.8, 1.04, 8.18], [3.59, 6.22, 9.59], [1.79, 1.03, 10.33], [0.0, 2.07, 11.06], [1.8, 1.04, 12.53], [0.0, 2.07, 13.26], [-0.0, 0.0, 14.0], [0.0, 2.07, 15.46], [-0.0, 0.0, 16.2], [1.8, 1.04, 16.93], [-0.0, 0.0, 18.4], [1.8, 1.04, 19.13], [0.0, 2.07, 19.86], [1.76, 1.01, 21.37], [-0.02, 2.07, 22.05], [3.51, 6.22, 22.87], [0.08, 2.15, 24.2], [0.0, 0.03, 24.98], [1.72, 0.96, 25.82], [-1.79, 5.19, 6.64], [5.39, 3.1, 7.44], [0.0, 4.15, 8.18], [5.39, 3.11, 9.59], [-0.0, 4.15, 10.33], [-1.8, 5.18, 11.06], [-0.0, 4.15, 12.53], [-1.8, 5.19, 13.26], [5.39, 3.11, 14.0], [-1.8, 5.19, 15.46], [-1.8, 3.11, 16.2], [-0.0, 4.15, 16.93], [-1.8, 3.11, 18.4], [-0.0, 4.15, 19.13], [-1.8, 5.19, 19.86], [-0.04, 4.14, 21.37], [-1.81, 5.18, 22.03], [5.34, 3.06, 22.86], [-1.76, 5.22, 24.15], [-1.78, 3.13, 24.97], [-0.15, 4.17, 25.85], [3.6, 2.07, 6.64], [-0.0, 6.21, 7.44], [5.39, 1.04, 8.18], [0.0, 6.22, 9.59], [5.38, 1.03, 10.33], [3.59, 2.07, 11.06], [5.39, 1.04, 12.53], [3.59, 2.07, 13.26], [3.59, 0.0, 14.0], [3.59, 2.07, 15.46], [3.59, 0.0, 16.2], [5.39, 1.04, 16.93], [3.59, 0.0, 18.4], [5.39, 1.04, 19.13], [3.59, 2.07, 19.86], [5.41, 1.05, 21.31], [3.6, 2.07, 22.06], [3.65, 0.03, 22.79], [3.51, 2.03, 24.29], [-0.06, 6.18, 24.94], [5.48, 1.09, 25.71], [1.8, 5.19, 6.64], [1.79, 3.1, 7.44], [3.59, 4.15, 8.18], [1.8, 3.11, 9.59], [3.59, 4.15, 10.33], [1.8, 5.18, 11.06], [3.59, 4.15, 12.53], [1.8, 5.19, 13.26], [1.8, 3.11, 14.0], [1.8, 5.19, 15.46], [1.8, 3.11, 16.2], [3.59, 4.15, 16.93], [1.8, 3.11, 18.4], [3.59, 4.15, 19.13], [1.8, 5.19, 19.86], [3.63, 4.18, 21.33], [1.79, 5.19, 22.06], [1.86, 3.14, 22.76], [1.71, 5.12, 24.3], [1.82, 3.1, 24.92], [3.65, 4.17, 25.72], [4.27, 5.01, 49.36], [6.55, 1.02, 47.82], [5.47, 2.94, 45.97], [0.58, 3.05, 44.32], [6.69, 0.85, 42.5], [5.37, 3.03, 40.8], [0.71, 2.92, 39.02], [6.58, 0.95, 37.27], [-1.68, 2.92, 35.54], [4.17, 0.95, 33.76], [6.67, 0.87, 32.11], [5.33, 3.03, 30.25], [-2.87, 5.07, 28.72], [4.27, 0.86, 49.36], [2.96, 3.09, 47.82], [1.88, 5.02, 45.97], [4.17, 5.12, 44.32], [3.09, 2.92, 42.5], [1.78, 5.11, 40.8], [-2.88, 4.99, 39.02], [2.98, 3.03, 37.27], [1.91, 4.99, 35.54], [0.58, 3.03, 33.76], [3.13, 2.96, 32.09], [1.75, 5.06, 30.21], [4.22, 0.84, 28.73], [0.68, 2.94, 49.36], [-0.63, 5.17, 47.82], [1.88, 0.87, 45.97], [4.17, 0.97, 44.32], [-0.5, 5.0, 42.5], [1.78, 0.96, 40.8], [4.3, 0.84, 39.02], [-0.61, 5.1, 37.27], [1.91, 0.85, 35.54], [4.17, 5.1, 33.76], [-0.49, 4.99, 32.09], [1.78, 0.93, 30.21], [0.75, 2.92, 28.67]], "relaxed_positions_A": [[0.0, 2.07, 6.64], [3.59, 6.21, 7.44], [1.8, 1.04, 8.18], [3.59, 6.22, 9.59], [1.79, 1.03, 10.33], [0.0, 2.07, 11.06], [1.8, 1.04, 12.53], [0.0, 2.07, 13.26], [0.0, 0.0, 14.0], [0.0, 2.07, 15.46], [0.0, 0.0, 16.2], [1.8, 1.04, 16.93], [0.0, 0.0, 18.4], [1.8, 1.04, 19.13], [0.0, 2.07, 19.86], [1.76, 1.0, 21.36], [-0.01, 2.07, 22.07], [3.52, 6.22, 22.87], [0.08, 2.14, 24.2], [0.01, 0.02, 24.99], [1.72, 0.95, 25.8], [-1.79, 5.19, 6.64], [5.39, 3.1, 7.44], [0.0, 4.15, 8.18], [5.39, 3.11, 9.59], [-0.0, 4.15, 10.33], [-1.8, 5.18, 11.06], [0.0, 4.15, 12.53], [-1.8, 5.19, 13.26], [5.39, 3.11, 14.0], [-1.8, 5.19, 15.46], [-1.8, 3.11, 16.2], [0.0, 4.15, 16.93], [-1.8, 3.11, 18.4], [0.0, 4.15, 19.13], [-1.8, 5.19, 19.86], [-0.04, 4.13, 21.37], [-1.81, 5.18, 22.05], [5.34, 3.06, 22.86], [-1.76, 5.21, 24.15], [-1.78, 3.12, 24.98], [-0.14, 4.16, 25.82], [3.6, 2.07, 6.64], [-0.0, 6.21, 7.44], [5.39, 1.04, 8.18], [0.0, 6.22, 9.59], [5.38, 1.03, 10.33], [3.59, 2.07, 11.06], [5.39, 1.04, 12.53], [3.59, 2.07, 13.26], [3.59, 0.0, 14.0], [3.59, 2.07, 15.46], [3.59, 0.0, 16.2], [5.39, 1.04, 16.93], [3.59, 0.0, 18.4], [5.39, 1.04, 19.13], [3.59, 2.07, 19.86], [5.42, 1.05, 21.31], [3.6, 2.07, 22.08], [3.65, 0.03, 22.79], [3.5, 2.03, 24.28], [-0.05, 6.18, 24.97], [5.46, 1.07, 25.67], [1.8, 5.19, 6.64], [1.79, 3.1, 7.44], [3.59, 4.15, 8.18], [1.8, 3.11, 9.59], [3.59, 4.15, 10.33], [1.8, 5.18, 11.06], [3.59, 4.15, 12.53], [1.8, 5.19, 13.26], [1.8, 3.11, 14.0], [1.8, 5.19, 15.46], [1.8, 3.11, 16.2], [3.59, 4.15, 16.93], [1.8, 3.11, 18.4], [3.59, 4.15, 19.13], [1.8, 5.19, 19.86], [3.63, 4.17, 21.32], [1.79, 5.19, 22.09], [1.85, 3.13, 22.76], [1.7, 5.11, 24.28], [1.81, 3.09, 24.94], [3.64, 4.17, 25.7], [4.3, 5.04, 49.4], [6.58, 1.04, 47.87], [5.49, 2.97, 46.01], [0.6, 3.07, 44.36], [6.71, 0.87, 42.54], [5.4, 3.06, 40.84], [0.73, 2.94, 39.06], [6.6, 0.97, 37.31], [-1.66, 2.94, 35.58], [4.19, 0.98, 33.8], [6.69, 0.88, 32.14], [5.32, 3.14, 30.36], [-2.87, 5.09, 28.77], [4.3, 0.89, 49.4], [2.98, 3.11, 47.87], [1.9, 5.04, 46.01], [4.19, 5.14, 44.36], [3.12, 2.94, 42.54], [1.8, 5.13, 40.84], [-2.86, 5.01, 39.06], [3.01, 3.05, 37.31], [1.94, 5.02, 35.58], [0.6, 3.05, 33.8], [3.15, 2.97, 32.11], [1.76, 5.1, 30.19], [4.21, 0.81, 28.71], [0.7, 2.96, 49.4], [-0.61, 5.19, 47.87], [1.9, 0.89, 46.01], [4.19, 1.0, 44.36], [-0.48, 5.02, 42.54], [1.8, 0.98, 40.84], [4.33, 0.86, 39.06], [-0.59, 5.12, 37.31], [1.94, 0.87, 35.58], [4.19, 5.12, 33.8], [-0.49, 4.99, 32.09], [1.83, 0.98, 30.19], [0.83, 2.94, 28.65]], "largest_force_eV_per_A": 0.066}, "notes_on_the_results": {"warnings": ["Spin–orbit coupling may close or invert Ge₄As₂Te₇'s gap, so its edges may be out by a few tenths of an eV.", "The comparison with measurements had no search of the whole zone, and took every spin–orbit shift from r²SCAN, so it doesn't test how the edges of Ge₄As₂Te₇ are found here."]}, "run_times": ["structure search with the learned potential PET-MAD and D3 (123 atoms): 200 s on 16 vCPUs (Intel Xeon).", "r²SCAN+rVV10 potentials and edges of a bulk crystal in our DFT code, 2 runs (3 to 13 atoms): 3 to 8 s each on 16 vCPUs (AMD EPYC).", "HSE06 band edges of a bulk crystal in our DFT code, 2 runs (3 to 13 atoms): 7 to 43 s each on 16 vCPUs (AMD EPYC, Intel Xeon).", "r²SCAN+rVV10 relaxation of a slab in our DFT code, 3 runs (39 to 123 atoms): 62 to 1,246 s each on 16 vCPUs (AMD EPYC).", "r²SCAN+rVV10 single point of a slab in our DFT code, 3 runs (39 to 123 atoms): 35 to 190 s each on 16 vCPUs (AMD EPYC).", "HSE06 band edges of ZrO₂, at listed points and over the zone, in our DFT code (3 atoms): 10 s on 16 vCPUs (Intel Xeon).", "HSE06 band edges of Ge₄As₂Te₇, at listed points and over the zone, in our DFT code (13 atoms): 103 s on 16 vCPUs (AMD EPYC).", "HSE06 band edges of Ge₄As₂Te₇ over the zone, without and with spin–orbit coupling, each started from r²SCAN, in our DFT code (13 atoms): 436 s on 16 vCPUs (Intel Xeon)."]}